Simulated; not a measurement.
{"formula": "In3AlSb4", "space_group": "I-42m", "property": "orbital make-up of the electronic states", "method": {"name": "r²SCAN+rVV10, with Löwdin's projections of the states", "program": "our DFT code", "known_error": "In our tests on 61 crystals, our DFT code and VASP agreed within 0.05 eV on a centre and 1 point on a share nine times in ten, but another choice of orbitals often changes a share by 10 to 60% of itself, and typically moves a centre by 0.1 eV, or by 0.3 for an early metal's d and 0.7 for a metal's p."}, "notes": ["Our DFT code projects the states on free atoms' orbitals, made orthogonal by Löwdin's method, and our own script averages over energy, so counts and shares are approximate.", "A shell's centre is the mean energy of the middle 80% of its filled states, over all its element's atoms, and its marks are the means around their 10% and 90% points. Its count includes its share of the bonds, so a formally empty shell has one too.", "Energies are from the valence-band top, and states are counted down to −17 eV. A shell may have gaps between its marks, so its centre is a mean and needn't be a level. Weight in a distant band can pull a mark far out, and the centre too.", "The shares of the highest filled and the lowest empty state are means over any states that are degenerate with them. Those within 0.3 eV can differ, since a flatter band nearby can outweigh that state.", "The rest of the states lies in shells that aren't named, such as most elements' outer s, or in no orbital, as between the atoms.", "These states are calculated without spin–orbit coupling, which would split In 5p and Sb 5p.", "The remaining notes are on the crystal's structure and ground state.", "Without spin–orbit coupling, a narrow gap in r²SCAN+rVV10 of a compound of Sb, Te, Hg or Tl can be too wide as well as too narrow.", "With spin–orbit coupling a gap in r²SCAN+rVV10 is usually too narrow, so it needn't be nearer the real one than the gap without."], "caution": "Some of these results are doubtful; see the notes after them.", "structure": {"cell": {"a": 6.427, "c": 12.842}, "sites": [["In", "2a", 0, 0, 0], ["In", "4d", 0, 0.5, 0.25], ["Al", "2b", 0, 0, 0.5], ["Sb", "8i", 0.2395, 0.2395, 0.3793]], "relaxed_in": "r²SCAN+rVV10", "starting_structure": "a guess, made by putting other elements into another crystal's structure, and relaxing or resizing it with learned potentials"}, "values": {"filled_shells": {"In 5s": {"electrons_per_atom": 1.1, "centre_eV": -5.9, "lower_mark_eV": -10.0, "upper_mark_eV": -3.3}, "In 5p": {"electrons_per_atom": 1.8, "centre_eV": null, "lower_mark_eV": null, "upper_mark_eV": -1.0}, "Al 3p": {"electrons_per_atom": 1.9, "centre_eV": null, "lower_mark_eV": null, "upper_mark_eV": -1.4}, "Sb 5s": {"electrons_per_atom": 1.5, "centre_eV": -9.37, "lower_mark_eV": -10.4, "upper_mark_eV": -6.0}, "Sb 5p": {"electrons_per_atom": 3.5, "centre_eV": -2.54, "lower_mark_eV": -5.5, "upper_mark_eV": -0.9}}, "shares_within_0.3_eV_of_the_valence_band_top_percent": {"Sb 5p": 81, "In 5p": 14, "Al 3p": 3, "the rest": 2}, "shares_within_0.3_eV_of_the_conduction_band_bottom_percent": {"In 5s": 40, "Sb 5s": 32, "Sb 5p": 12, "In 5p": 2, "the rest": 13}, "shares_of_the_highest_filled_state_percent": {"Sb 5p": 85, "In 5p": 11, "Al 3p": 2, "the rest": 2}, "shares_of_the_lowest_empty_state_percent": {"In 5s": 46, "Sb 5s": 38, "Sb 5p": 1, "the rest": 15}}, "ground_state": {"method": "r²SCAN+rVV10", "program": "our DFT code", "energy_above_hull_meV_per_atom": 1, "magnetic_order": "none"}, "notes_on_the_results": {"notes": ["Part of In 5p lies far down, among the s bands, which pull its lower mark down to −9.6 eV, and can pull its centre too, which comes out at −3.47 eV, so neither is given as a value.", "Part of Al 3p lies far down, among the s bands, which pull its lower mark down to −9.5 eV, and can pull its centre too, which comes out at −3.87 eV, so neither is given as a value.", "At the conduction-band bottom the band is so light that few k-points lie near it, so the shares within 0.3 eV of it may be off by 10 points."]}, "run_times": {"this_property": ["Our DFT code, r²SCAN+rVV10 single point with density of states (8 atoms, 5×5×5 k-mesh, 10×10×10 k-mesh for the density of states): 38 s on 16 vCPUs (AMD EPYC)."]}}